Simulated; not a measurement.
{"material": "Im-3m Nb(111) on P4/nmm LaOF(101)", "family": "metals on semiconductors and insulators", "design": {"substrate": "LaOF", "film": "Nb", "fit": 1}, "method": "One abrupt interface between two stoichiometric slabs in vacuum, at 0 K, with the film strained to the substrate. Indices are on the axes of each space group's standard setting. Each crystal was relaxed beforehand in r²SCAN+rVV10 in VASP. The learned potential PET-MAD ranked its faces and endings, and with D3 chose the arrangement, and but for magnetic metals and some other magnets set the film's thinning and inner displacements and each slab's far face, which DFT holds as they are. r²SCAN+rVV10 in our DFT code (PAW, 480 eV, dipole correction) relaxed up to 6 Å on each side of the interface, and the same atoms of each slab alone, for up to three pairs of endings. The values are those of the pair with the highest work of separation less the cost of its two cuts, which is the potential's less what the bare slabs gain in DFT. Band edges are those of the unstrained bulk crystals in HSE06, plus any spin–orbit shift from r²SCAN in VASP, lined up by the atoms' potentials in each slab's middle, and followed to the interface along any field there.", "check_against_measurements": {"summary": "The barriers were compared with published measurements on 249 pairs, whatever face was measured and with a pair's two barriers related by its measured gap, and were 0.45 eV off for electrons and 0.53 for holes (root mean square), with the largest misses on wide gaps. Their differences between two substrates under one metal beat predicting none, though for electrons only narrowly without the gaps of over 5 eV, but those between two metals on one substrate didn't: they were 0.44 eV off against 0.38, though 70% of those measured at 0.2 eV or more had the right sign. The works were compared with those of 62 pairs, mostly from liquid drops on ceramics or glass and then raised by 28% (the median by which the solid metals' calculated surface energies exceed their liquids' measured surface tensions), and were 0.76 J/m² too high on average, most of all on nitrides, SiC and diamond, and their differences were worse than predicting none (1.04 against 0.54 J/m²). The dipole is unchecked. Where two metals' barriers were calculated to differ by 0.65 eV or more, the measured difference was typically a third of that, so a ranking of metals is the calculation's, and may not hold in real contacts. The 25 electron barriers that were calculated at 0.6 eV or less, with 1.5 eV or more for holes, were 0.5 eV too low on average. About a fifth of the library was added after this comparison: most of its magnets, ordered alloys and semimetals, every crystal of over 24 atoms, and those with Pr, Nd or a noble gas. Eleven electron barriers with those metals, seven of them Cr's, were then 0.77 eV off, or 0.43 without Cr on BN, which was 2.2 eV too low. Three more were stopped unfinished.", "properties": {"electron barrier": {"bar": "missed, with an error in a change of substrate of 0.63 eV, against a bar of 0.40 and 1.31 for predicting no change", "least_change_taken_as_resolved": "0.65 eV"}, "hole barrier": {"bar": "missed, with an error in a change of substrate of 0.80 eV, against a bar of 0.40 and 1.71 for predicting no change", "least_change_taken_as_resolved": "0.8 eV"}}, "failed": {"a barrier's change between two metals on one substrate": "an error of 0.44 eV, against a bar of 0.40 and 0.38 for predicting no change", "work of separation": "an error in a change of 1.04 J/m², against a bar of 0.45 and 0.54 for predicting no change"}}, "known_limit": "Against measurements of liquid metals on crystals with a gap, this method's works of separation did worse than predicting no change. They are those of ideal, clean faces, and can be many times the measured ones, above all on diamond, SiC and nitrides.", "warnings": ["Nothing tests how far the two crystals would react in time, or whether this interface could be grown. Other faces, endings or oxygen contents can give very different values."], "substrate": {"formula": "LaOF", "space_group": "P4/nmm", "lattice_lengths_A": [4.059, 4.059, 5.797], "face": "(101)", "cells_in_the_ending": 1, "outer_planes_before_relaxing": "OF, La₂ at 0.8 Å, OF at 1.7 Å", "on_the_relaxed_bare_face": "each element's outermost atom lies at a depth of 0.0 Å for O, 0.0 Å for F and 0.7 Å for La", "hse06_gap_eV": 6.39, "r2scan_rvv10_gap_without_spin_orbit_coupling_eV": 5.02, "spin_orbit_coupling_included": true, "bare_ionisation_energy_eV": 6.68, "bare_electron_affinity_eV": 0.29}, "film": {"formula": "Nb", "space_group": "Im-3m", "lattice_lengths_A": [3.294, 3.294, 3.294], "face": "(111)", "cells_in_the_ending": 1, "outer_planes_before_relaxing": "Nb, Nb at 1.0 Å, Nb at 1.9 Å, Nb at 2.9 Å", "note": "The lattice lengths are the unstrained crystal's, and the bare levels the strained film's.", "bare_work_function_eV": 3.91}, "fit": "3 cells of Nb(111) on 2 of LaOF(101), with [11-2] along [010], in 57.4 Å² and 111 atoms; the film is strained by +1.3% and +0.6% in the plane and −1.4% along its normal", "values": {"electron_barrier_eV": 2.13, "hole_barrier_eV": 4.26, "work_of_separation_J_per_m2": 1.25, "shortest_distance_across_A": 2.05, "interface_dipole_eV": 1.49}, "standard_errors": {}, "definitions": {"electron_barrier_eV": "The substrate's conduction edge less the Fermi level.", "hole_barrier_eV": "The Fermi level less the substrate's valence edge.", "work_of_separation_J_per_m2": "The energy to part the interface into two relaxed slabs, with the film still strained.", "shortest_distance_across_A": "The shortest distance between an atom of the substrate and one of the film.", "interface_dipole_eV": "How far joining raises the film's levels against the substrate's, from where a common vacuum level puts them."}, "search": ["the learned potential PET-MAD, with D3's dispersion, relaxed 32 placings, and has a work of separation of 1.50 J/m² for this one", "LaOF ends, before relaxing and in one cell of its face, in OF, La₂ at 0.8 Å, OF at 1.7 Å"], "other_endings": [], "bonding": "shortest distance across 2.05 Å (Nb–O, the film's atom first); contacts within 1.17 times their covalent radii and 0.7 Å of both atoms' shortest: Nb–O 3.5 per nm² at 2.05–2.06 Å, Nb–F 3.5 per nm² at 2.26–2.30 Å, Nb–La 1.7 per nm² at 3.80 Å", "structure": {"cell_A": [[-8.117, 0.0, 0.0], [-4.059, -7.077, 0.0], [0.0, 0.0, 44.8]], "symbols": "O F La La O F O F La La O F O F La La O F O F La La O F O F La La O F O F La La O F O F La La O F O F La La O F O F La La O F O F La La O F O F La La O F O F La La O F Nb Nb Nb Nb Nb Nb Nb Nb Nb Nb Nb Nb Nb Nb Nb Nb Nb Nb Nb Nb Nb Nb Nb Nb Nb Nb Nb Nb Nb Nb Nb Nb Nb Nb Nb Nb Nb Nb Nb", "substrate_atoms": 72, "positions_from_the_learned_potential_A": [[-6.09, -5.75, 6.96], [-8.11, -2.17, 6.98], [-8.11, -6.72, 7.64], [-6.09, -3.56, 7.85], [-8.12, -4.58, 8.6], [-6.09, -1.02, 8.63], [-6.09, -3.41, 10.22], [-8.11, -6.93, 10.2], [-8.12, -4.42, 10.95], [-6.09, -1.22, 11.17], [-8.12, -2.23, 11.9], [-6.09, -5.77, 11.9], [-6.09, -1.07, 13.56], [-8.12, -4.61, 13.56], [-8.12, -2.1, 14.28], [-6.09, -5.96, 14.5], [-8.12, -6.98, 15.22], [-6.09, -3.44, 15.22], [-6.09, -5.82, 16.89], [-8.12, -2.28, 16.89], [-8.12, -6.85, 17.61], [-6.09, -3.63, 17.83], [-8.12, -4.66, 18.55], [-6.09, -1.12, 18.55], [-6.09, -3.49, 20.21], [-8.12, -7.03, 20.21], [-8.13, -4.53, 20.89], [-6.08, -1.31, 21.14], [-8.12, -2.32, 21.89], [-6.09, -5.85, 21.9], [-6.06, -1.15, 23.58], [-8.15, -4.76, 23.51], [-8.14, -2.2, 24.23], [-6.18, -5.96, 24.4], [-8.09, -7.04, 25.39], [-6.05, -3.48, 25.04], [-10.15, -5.75, 6.96], [-4.05, -2.17, 6.98], [-4.06, -6.72, 7.64], [-10.15, -3.56, 7.85], [-4.06, -4.58, 8.6], [-2.03, -1.02, 8.63], [-2.03, -3.41, 10.22], [-4.06, -6.93, 10.2], [-4.06, -4.42, 10.95], [-2.03, -1.22, 11.17], [-4.06, -2.23, 11.9], [-10.15, -5.77, 11.9], [-2.03, -1.07, 13.56], [-4.06, -4.61, 13.56], [-4.06, -2.1, 14.28], [-10.15, -5.96, 14.5], [-4.06, -6.98, 15.22], [-2.03, -3.44, 15.22], [-10.15, -5.82, 16.89], [-4.06, -2.28, 16.89], [-4.06, -6.85, 17.61], [-10.15, -3.63, 17.83], [-4.06, -4.66, 18.55], [-2.03, -1.12, 18.55], [-2.03, -3.49, 20.21], [-4.06, -7.03, 20.21], [-4.06, -4.53, 20.9], [-2.03, -1.31, 21.11], [-4.05, -2.33, 21.9], [-10.16, -5.88, 21.94], [-2.06, -1.1, 23.53], [-4.05, -4.72, 23.54], [-3.97, -2.2, 24.25], [-10.23, -6.14, 24.52], [-4.19, -7.06, 25.15], [-10.01, -3.67, 25.06], [-5.23, -7.06, 37.84], [-10.64, -7.07, 37.16], [-3.87, -4.71, 36.36], [-5.23, -7.07, 35.31], [-10.64, -7.07, 34.41], [-3.88, -4.71, 33.47], [-5.24, -7.07, 32.53], [-10.62, -7.06, 31.59], [-3.9, -4.71, 30.63], [-5.26, -7.07, 29.75], [-10.57, -7.04, 28.67], [-3.88, -4.66, 27.93], [-4.84, -7.07, 27.06], [-9.28, -4.7, 37.84], [-6.58, -4.71, 37.16], [-7.93, -2.35, 36.36], [-9.29, -4.71, 35.31], [-6.59, -4.71, 34.41], [-7.94, -2.35, 33.47], [-9.3, -4.71, 32.53], [-6.6, -4.74, 31.59], [-7.95, -2.35, 30.7], [-9.3, -4.71, 29.72], [-6.6, -4.83, 28.66], [-7.98, -2.35, 28.07], [-9.34, -4.42, 27.12], [-5.23, -2.35, 37.84], [-2.52, -2.35, 37.16], [-7.93, -7.07, 36.36], [-5.23, -2.35, 35.31], [-2.53, -2.35, 34.41], [-7.94, -7.07, 33.47], [-5.24, -2.35, 32.53], [-2.56, -2.33, 31.59], [-7.95, -7.07, 30.6], [-5.25, -2.34, 29.71], [-2.62, -2.27, 28.66], [-7.98, -7.07, 27.43], [-5.59, -2.65, 27.09]], "relaxed_positions_A": [[-6.09, -5.75, 6.96], [-8.11, -2.17, 6.98], [-8.11, -6.72, 7.64], [-6.09, -3.56, 7.85], [-8.12, -4.58, 8.6], [-6.09, -1.02, 8.63], [-6.09, -3.41, 10.22], [-8.11, -6.93, 10.2], [-8.12, -4.42, 10.95], [-6.09, -1.22, 11.17], [-8.12, -2.23, 11.9], [-6.09, -5.77, 11.9], [-6.09, -1.07, 13.56], [-8.12, -4.61, 13.56], [-8.12, -2.1, 14.28], [-6.09, -5.96, 14.5], [-8.12, -6.98, 15.22], [-6.09, -3.44, 15.22], [-6.09, -5.82, 16.89], [-8.12, -2.28, 16.89], [-8.12, -6.85, 17.61], [-6.09, -3.63, 17.83], [-8.12, -4.66, 18.55], [-6.09, -1.12, 18.55], [-6.09, -3.49, 20.21], [-8.12, -7.03, 20.21], [-8.13, -4.52, 20.93], [-6.08, -1.3, 21.17], [-8.12, -2.32, 21.89], [-6.09, -5.85, 21.87], [-6.05, -1.14, 23.57], [-8.14, -4.78, 23.48], [-8.13, -2.2, 24.25], [-6.18, -5.96, 24.42], [-8.09, -7.04, 25.37], [-6.05, -3.47, 24.99], [-10.15, -5.75, 6.96], [-4.05, -2.17, 6.98], [-4.06, -6.72, 7.64], [-10.15, -3.56, 7.85], [-4.06, -4.58, 8.6], [-2.03, -1.02, 8.63], [-2.03, -3.41, 10.22], [-4.06, -6.93, 10.2], [-4.06, -4.42, 10.95], [-2.03, -1.22, 11.17], [-4.06, -2.23, 11.9], [-10.15, -5.77, 11.9], [-2.03, -1.07, 13.56], [-4.06, -4.61, 13.56], [-4.06, -2.1, 14.28], [-10.15, -5.96, 14.5], [-4.06, -6.98, 15.22], [-2.03, -3.44, 15.22], [-10.15, -5.82, 16.89], [-4.06, -2.28, 16.89], [-4.06, -6.85, 17.61], [-10.15, -3.63, 17.83], [-4.06, -4.66, 18.55], [-2.03, -1.12, 18.55], [-2.03, -3.49, 20.21], [-4.06, -7.03, 20.21], [-4.05, -4.53, 20.94], [-2.03, -1.29, 21.14], [-4.05, -2.34, 21.9], [-10.16, -5.88, 21.9], [-2.07, -1.1, 23.5], [-4.05, -4.73, 23.52], [-3.96, -2.21, 24.28], [-10.23, -6.15, 24.56], [-4.21, -7.09, 25.13], [-10.01, -3.68, 25.0], [-5.27, -7.06, 37.84], [-10.68, -7.07, 37.15], [-3.92, -4.71, 36.36], [-5.28, -7.07, 35.31], [-10.69, -7.07, 34.41], [-3.93, -4.71, 33.46], [-5.28, -7.07, 32.53], [-10.68, -7.09, 31.61], [-3.92, -4.72, 30.68], [-5.27, -7.09, 29.77], [-10.59, -7.05, 28.69], [-3.96, -4.7, 27.95], [-4.8, -7.09, 27.09], [-9.33, -4.71, 37.84], [-6.62, -4.71, 37.15], [-7.98, -2.35, 36.36], [-9.34, -4.71, 35.31], [-6.63, -4.71, 34.41], [-7.99, -2.35, 33.46], [-9.34, -4.71, 32.53], [-6.62, -4.75, 31.62], [-7.98, -2.38, 30.71], [-9.34, -4.71, 29.75], [-6.66, -4.82, 28.69], [-7.96, -2.34, 28.05], [-9.5, -4.32, 27.16], [-5.27, -2.35, 37.84], [-2.56, -2.35, 37.15], [-7.98, -7.07, 36.36], [-5.28, -2.35, 35.31], [-2.57, -2.35, 34.41], [-7.99, -7.07, 33.46], [-5.28, -2.35, 32.53], [-2.59, -2.33, 31.58], [-7.98, -7.1, 30.61], [-5.29, -2.38, 29.76], [-2.64, -2.29, 28.67], [-8.0, -7.07, 27.42], [-5.61, -2.77, 27.09]], "largest_force_eV_per_A": 0.075}, "run_times": ["structure search with the learned potential PET-MAD and D3 (111 atoms): 231 s on 16 vCPUs (AMD EPYC).", "r²SCAN+rVV10 potentials and edges of a bulk crystal in our DFT code (6 atoms): 4 s on 16 vCPUs (AMD EPYC).", "HSE06 band edges of a bulk crystal in our DFT code (6 atoms): 8 s on 16 vCPUs (AMD EPYC).", "r²SCAN+rVV10 relaxation of a slab in our DFT code, 3 runs (39 to 111 atoms): 24 to 583 s each on 16 vCPUs (AMD EPYC).", "r²SCAN+rVV10 single point of a slab in our DFT code (111 atoms): 247 s on 60 vCPUs (Intel Xeon).", "r²SCAN+rVV10 single point of a slab in our DFT code, 2 runs (39 to 72 atoms): 30 to 74 s each on 16 vCPUs (AMD EPYC)."]}